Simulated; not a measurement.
{"material": "C2/m MgV₂O₆(001) on R-3c Al₂O₃(01-12)", "family": "junctions of semiconductors and insulators", "design": {"substrate": "Al2O3", "film": "MgV2O6", "fit": 1}, "method": "One abrupt interface between two stoichiometric slabs in vacuum, at 0 K, with the film strained to the substrate. Indices are on the axes of each space group's standard setting. Each crystal was relaxed beforehand in r²SCAN+rVV10 in VASP. The learned potential PET-MAD ranked its faces and endings, and with D3 chose the arrangement, and but for magnetic metals and some other magnets set the film's thinning and inner displacements and each slab's far face, which DFT holds as they are. r²SCAN+rVV10 in our DFT code (PAW, 480 eV, dipole correction) relaxed up to 6 Å on each side of the interface, and the same atoms of each slab alone, for up to three pairs of endings. The values are those of the pair with the highest work of separation less the cost of its two cuts, which is the potential's less what the bare slabs gain in DFT. Band edges are those of the unstrained bulk crystals in HSE06, plus any spin–orbit shift from r²SCAN in VASP, lined up by the atoms' potentials in each slab's middle, and followed to the interface along any field there.", "check_against_measurements": {"summary": "The valence offsets were compared with published measurements on 103 pairs, whatever face was measured, and the conduction offsets on 40, many of them derived from measured gaps. They were 0.91 and 0.93 eV off (root mean square). Half of the valence offsets were within 0.38 eV, but 19 missed by over 1 eV, and the worst by 3.9 eV. Sorted afterwards, those with a face that is said to be made neutral by a partly filled plane, or with a warning of a field, did no better than predicting no change, and those with a gap of over 6 eV were about 1.2 eV off. The work and the dipole are unchecked. About a fifth of the library was added after this comparison: most of its magnets, ordered alloys and semimetals, every crystal of over 24 atoms, and those with Pr, Nd or a noble gas.", "properties": {"valence offset": {"bar": "missed, with a mean error in a change of 0.92 eV, against a bar of 0.35 and 1.76 for predicting no change", "least_change_taken_as_resolved": "0.95 eV"}, "conduction offset": {"bar": "missed, with a mean error in a change of 0.70 eV, against a bar of 0.35 and 1.42 for predicting no change", "least_change_taken_as_resolved": "0.95 eV"}}}, "known_limit": "Our DFT code often warns that a k-mesh, which is shifted off Γ, lacks the crystal's symmetry. For 107 bulk crystals with that warning, the HSE06 gaps were within 0.1 eV of VASP's. Its effect on the slabs is untested.", "warnings": ["Nothing tests how far the two crystals would react in time, or whether this interface could be grown. Other faces, endings or oxygen contents can give very different values."], "caution": "Some of these results are doubtful; see the notes after them.", "substrate": {"formula": "Al2O3", "space_group": "R-3c", "lattice_lengths_A": [4.749, 4.749, 12.952], "face": "(01-12)", "cells_in_the_ending": 1, "outer_planes_before_relaxing": "O₂, Al₂ at 0.4 Å, O₂ at 1.1 Å, Al₂ at 1.8 Å", "on_the_relaxed_bare_face": "each element's outermost atom lies at a depth of 0.0 Å for O and 0.4 Å for Al", "hse06_gap_eV": 8.2, "r2scan_rvv10_gap_without_spin_orbit_coupling_eV": 7.18, "spin_orbit_coupling_included": false, "bare_ionisation_energy_eV": 8.26, "bare_electron_affinity_eV": 0.06}, "film": {"formula": "MgV2O6", "space_group": "C2/m", "lattice_lengths_A": [9.242, 3.469, 6.634], "face": "(001)", "cells_in_the_ending": 1, "outer_planes_before_relaxing": "O, V at 0.5 Å, O at 0.9 Å, O at 2.0 Å", "on_the_relaxed_bare_face": "each element's outermost atom lies at a depth of 0.0 Å for O, 0.7 Å for V and 2.8 Å for Mg", "note": "The lattice lengths are the unstrained crystal's, and the bare levels the strained film's.", "hse06_gap_eV": 3.98, "r2scan_rvv10_gap_without_spin_orbit_coupling_eV": 2.85, "spin_orbit_coupling_included": false, "bare_ionisation_energy_eV": 8.03, "bare_electron_affinity_eV": 4.05}, "fit": "3 cells of MgV₂O₆(001) on 2 of Al₂O₃(01-12), with [130] along [20-2-1], in 48.6 Å² and 181 atoms; the film is strained by +2.8% and −1.7% in the plane and +0.7% along its normal", "values": {"valence_offset_eV": -0.57, "conduction_offset_eV": -4.78, "work_of_separation_J_per_m2": 1.33, "shortest_distance_across_A": 1.81, "interface_dipole_eV": -0.8, "alignment": "staggered (type II), with the lower conduction edge in MgV₂O₆ and the higher valence edge in Al₂O₃"}, "standard_errors": {}, "definitions": {"valence_offset_eV": "The film's valence edge less the substrate's.", "conduction_offset_eV": "The film's conduction edge less the substrate's.", "work_of_separation_J_per_m2": "The energy to part the interface into two relaxed slabs, with the film still strained.", "shortest_distance_across_A": "The shortest distance between an atom of the substrate and one of the film.", "interface_dipole_eV": "How far joining raises the film's levels against the substrate's, from where a common vacuum level puts them."}, "search": ["the learned potential PET-MAD, with D3's dispersion, relaxed 32 placings, and has a work of separation of 1.42 J/m² for this one", "Al₂O₃ ends, before relaxing and in one cell of its face, in O₂, Al₂ at 0.4 Å, O₂ at 1.1 Å, Al₂ at 1.8 Å", "MgV₂O₆ ends, before relaxing and in one cell of its face, in O, V at 0.5 Å, O at 0.9 Å, O at 2.0 Å"], "other_endings": [], "bonding": "shortest distance across 1.81 Å (O–Al, the film's atom first); contacts within 1.17 times their covalent radii and 0.7 Å of both atoms' shortest: O–Al 8.2 per nm² at 1.81–2.05 Å, V–O 4.1 per nm² at 1.89–2.19 Å", "structure": {"cell_A": [[4.749, 5.115, 0.0], [-4.749, 5.115, 0.0], [0.0, 0.0, 50.4]], "symbols": "O O Al Al O O Al Al O O O O Al Al O O Al Al O O O O Al Al O O Al Al O O O O Al Al O O Al Al O O O O Al Al O O Al Al O O O O Al Al O O Al Al O O O O Al Al O O Al Al O O O O Al Al O O Al Al O O O O Al Al O O Al Al O O O O Al Al O O Al Al O O O V O O Mg O O V O O V O O Mg O O V O O V O O Mg O O V O O V O O Mg O O V O O V O O Mg O O V O O V O O Mg O O V O O V O O Mg O O V O O V O O Mg O O V O O V O O Mg O O V O", "substrate_atoms": 100, "positions_from_the_learned_potential_A": [[-1.61, 6.13, 7.42], [-0.77, 8.69, 7.42], [-0.13, 5.24, 7.83], [-2.24, 7.79, 7.83], [1.44, 4.15, 8.33], [0.93, 1.6, 8.33], [-2.39, 5.59, 9.11], [0.02, 3.03, 9.11], [4.01, 4.85, 9.56], [-1.64, 7.41, 9.56], [0.74, 3.12, 10.83], [-3.11, 5.68, 10.83], [-2.37, 7.46, 11.22], [-0.0, 10.02, 11.22], [-0.92, 6.35, 11.93], [3.29, 3.79, 11.93], [0.0, 2.68, 12.64], [-2.37, 5.23, 12.64], [1.65, 1.91, 12.99], [0.73, 4.47, 12.99], [-1.65, 5.32, 14.34], [-0.73, 7.88, 14.34], [-0.0, 9.67, 14.69], [-2.37, 7.11, 14.69], [1.45, 3.44, 15.4], [-3.83, 6.0, 15.4], [2.37, 4.88, 16.11], [0.0, 2.32, 16.11], [-0.73, 9.23, 16.46], [-1.65, 6.67, 16.46], [0.73, 2.41, 17.81], [1.65, 4.97, 17.81], [-2.37, 6.76, 18.16], [-0.0, 9.32, 18.16], [-0.92, 5.65, 18.84], [-1.46, 8.21, 18.85], [0.0, 1.96, 19.6], [2.38, 4.53, 19.6], [-3.1, 6.31, 19.94], [0.73, 3.76, 19.94], [3.1, 4.66, 21.3], [-0.72, 7.17, 21.23], [0.0, 8.96, 21.69], [-2.35, 6.41, 21.66], [1.45, 2.73, 22.36], [-3.84, 5.29, 22.41], [2.43, 4.16, 23.08], [0.03, 1.68, 23.06], [-0.74, 8.49, 23.32], [-1.64, 5.91, 23.33], [3.14, 6.13, 7.42], [-0.77, 3.57, 7.42], [4.61, 5.24, 7.83], [-2.24, 2.68, 7.83], [-3.3, 4.15, 8.33], [0.93, 6.71, 8.33], [2.36, 5.59, 9.11], [0.02, 8.15, 9.11], [-0.73, 4.85, 9.56], [-1.64, 2.29, 9.56], [0.74, 8.23, 10.83], [1.64, 5.68, 10.83], [2.38, 7.46, 11.22], [-0.0, 4.91, 11.22], [-0.92, 1.23, 11.93], [-1.45, 3.79, 11.93], [0.0, 7.79, 12.64], [2.37, 5.23, 12.64], [1.65, 7.02, 12.99], [-4.02, 4.47, 12.99], [3.1, 5.32, 14.34], [-0.73, 2.76, 14.34], [-0.0, 4.55, 14.69], [2.37, 7.11, 14.69], [1.45, 8.55, 15.4], [0.92, 6.0, 15.4], [-2.37, 4.88, 16.11], [0.0, 7.44, 16.11], [-0.73, 4.11, 16.46], [3.1, 6.67, 16.46], [0.73, 7.53, 17.81], [-3.1, 4.97, 17.81], [2.37, 6.76, 18.16], [-0.0, 4.2, 18.16], [3.83, 5.65, 18.85], [-1.45, 3.09, 18.85], [-0.01, 7.09, 19.58], [-2.38, 4.52, 19.59], [1.64, 6.32, 19.91], [0.72, 8.88, 19.94], [-1.63, 4.59, 21.24], [-0.73, 2.02, 21.27], [0.02, 3.86, 21.68], [2.34, 6.42, 21.61], [1.5, 7.84, 22.39], [0.95, 5.31, 22.37], [-2.26, 4.24, 23.03], [-0.12, 6.77, 23.08], [-0.74, 3.31, 23.39], [3.12, 6.02, 23.59], [-0.51, 4.97, 42.98], [-0.27, 3.26, 42.3], [1.27, 3.26, 41.78], [-1.25, 3.26, 40.93], [2.45, 3.26, 40.15], [1.31, 4.97, 39.42], [-1.17, 4.96, 38.45], [0.43, 4.97, 38.01], [0.68, 3.26, 37.4], [2.19, 4.95, 36.72], [2.44, 3.24, 36.13], [-0.7, 5.02, 35.7], [1.59, 3.2, 34.68], [0.43, 4.96, 34.0], [-0.74, 3.3, 33.32], [1.55, 4.89, 32.3], [3.16, 4.97, 31.88], [-1.34, 4.97, 31.28], [0.18, 3.24, 30.6], [0.42, 4.95, 30.01], [2.0, 4.98, 29.47], [-0.51, 5.03, 28.62], [-1.65, 6.67, 28.04], [2.11, 3.06, 27.16], [-0.39, 3.74, 26.33], [1.04, 3.12, 25.82], [1.76, 4.14, 24.75], [-0.51, 1.56, 42.98], [4.48, 4.96, 42.3], [-3.48, 4.96, 41.78], [3.5, 4.96, 40.93], [-2.29, 4.96, 40.15], [1.31, 1.56, 39.42], [-1.17, 1.55, 38.45], [0.43, 1.56, 38.01], [-4.07, 4.97, 37.4], [-2.56, 6.65, 36.72], [-2.31, 4.95, 36.13], [-0.7, 1.61, 35.7], [-3.16, 4.91, 34.68], [0.43, 1.55, 34.0], [4.01, 5.0, 33.32], [-3.2, 6.6, 32.3], [-1.59, 6.67, 31.88], [-1.34, 1.56, 31.28], [-4.57, 4.95, 30.6], [0.37, 1.53, 30.0], [-2.76, 6.65, 29.65], [-0.47, 1.52, 28.54], [-1.53, 3.29, 27.86], [-2.69, 5.19, 27.08], [-0.36, 9.59, 26.27], [-3.68, 5.02, 25.75], [0.76, 1.5, 24.93], [-0.51, 8.38, 42.98], [-0.27, 6.67, 42.3], [1.27, 6.67, 41.78], [-1.25, 6.67, 40.93], [2.45, 6.67, 40.15], [1.31, 8.38, 39.42], [-1.17, 8.37, 38.45], [0.43, 8.38, 38.01], [0.68, 6.67, 37.4], [-2.56, 3.24, 36.72], [2.44, 6.65, 36.13], [-0.7, 8.43, 35.7], [1.59, 6.61, 34.68], [0.43, 8.37, 34.0], [-0.74, 6.71, 33.32], [1.55, 8.3, 32.3], [-1.59, 3.26, 31.88], [-1.34, 8.38, 31.28], [0.18, 6.65, 30.6], [0.43, 8.35, 30.01], [-2.73, 3.23, 29.5], [-0.46, 8.28, 28.61], [3.14, 4.83, 27.78], [2.63, 6.73, 26.44], [0.67, 6.58, 24.76], [2.23, 7.05, 24.85], [-2.86, 3.79, 24.77]], "relaxed_positions_A": [[-1.61, 6.13, 7.42], [-0.77, 8.69, 7.42], [-0.13, 5.24, 7.83], [-2.24, 7.79, 7.83], [1.44, 4.15, 8.33], [0.93, 1.6, 8.33], [-2.39, 5.59, 9.11], [0.02, 3.03, 9.11], [4.01, 4.85, 9.56], [-1.64, 7.41, 9.56], [0.74, 3.12, 10.83], [-3.11, 5.68, 10.83], [-2.37, 7.46, 11.22], [-0.0, 10.02, 11.22], [-0.92, 6.35, 11.93], [3.29, 3.79, 11.93], [0.0, 2.68, 12.64], [-2.37, 5.23, 12.64], [1.65, 1.91, 12.99], [0.73, 4.47, 12.99], [-1.65, 5.32, 14.34], [-0.73, 7.88, 14.34], [0.0, 9.67, 14.69], [-2.37, 7.11, 14.69], [1.45, 3.44, 15.4], [-3.83, 6.0, 15.4], [2.37, 4.88, 16.11], [0.0, 2.32, 16.11], [-0.73, 9.23, 16.46], [-1.65, 6.67, 16.46], [0.73, 2.41, 17.81], [1.65, 4.97, 17.81], [-2.37, 6.76, 18.16], [0.0, 9.32, 18.16], [-0.92, 5.64, 18.87], [-1.46, 8.21, 18.86], [0.0, 1.96, 19.59], [2.39, 4.53, 19.58], [-3.1, 6.31, 19.96], [0.75, 3.75, 19.93], [3.09, 4.66, 21.29], [-0.73, 7.16, 21.24], [-0.02, 8.95, 21.69], [-2.36, 6.42, 21.68], [1.4, 2.74, 22.41], [-3.84, 5.29, 22.41], [2.42, 4.17, 23.09], [0.01, 1.64, 23.07], [-0.76, 8.48, 23.32], [-1.63, 5.91, 23.35], [3.14, 6.13, 7.42], [-0.77, 3.57, 7.42], [4.61, 5.24, 7.83], [-2.24, 2.68, 7.83], [-3.3, 4.15, 8.33], [0.93, 6.71, 8.33], [2.36, 5.59, 9.11], [0.02, 8.15, 9.11], [-0.73, 4.85, 9.56], [-1.64, 2.29, 9.56], [0.74, 8.23, 10.83], [1.64, 5.68, 10.83], [2.38, 7.46, 11.22], [-0.0, 4.91, 11.22], [-0.92, 1.23, 11.93], [-1.45, 3.79, 11.93], [0.0, 7.79, 12.64], [2.37, 5.23, 12.64], [1.65, 7.02, 12.99], [-4.02, 4.47, 12.99], [3.1, 5.32, 14.34], [-0.73, 2.76, 14.34], [0.0, 4.55, 14.69], [2.37, 7.11, 14.69], [1.45, 8.55, 15.4], [0.92, 6.0, 15.4], [-2.37, 4.88, 16.11], [0.0, 7.44, 16.11], [-0.73, 4.11, 16.46], [3.1, 6.67, 16.46], [0.73, 7.53, 17.81], [-3.1, 4.97, 17.81], [2.37, 6.76, 18.16], [0.0, 4.2, 18.16], [3.83, 5.64, 18.87], [-1.45, 3.08, 18.88], [-0.01, 7.09, 19.57], [-2.38, 4.52, 19.59], [1.64, 6.32, 19.92], [0.73, 8.88, 19.96], [-1.63, 4.57, 21.27], [-0.73, 2.05, 21.3], [0.03, 3.86, 21.61], [2.34, 6.41, 21.61], [1.49, 7.83, 22.4], [0.92, 5.28, 22.38], [-2.3, 4.26, 23.04], [-0.11, 6.77, 23.1], [-0.92, 3.16, 23.61], [3.13, 5.95, 23.55], [-0.52, 4.98, 43.01], [-0.29, 3.27, 42.33], [1.25, 3.27, 41.82], [-1.26, 3.27, 40.97], [2.44, 3.27, 40.18], [1.3, 4.98, 39.46], [-1.18, 4.97, 38.48], [0.42, 4.98, 38.04], [0.66, 3.27, 37.43], [2.18, 4.96, 36.75], [2.43, 3.25, 36.16], [-0.72, 5.03, 35.73], [1.57, 3.22, 34.71], [0.41, 4.97, 34.04], [-0.76, 3.31, 33.36], [1.54, 4.9, 32.34], [3.14, 4.98, 31.91], [-1.36, 4.98, 31.32], [0.16, 3.26, 30.64], [0.41, 4.97, 30.03], [1.99, 4.99, 29.5], [-0.53, 5.05, 28.66], [-1.7, 6.67, 28.03], [2.07, 3.07, 27.19], [-0.37, 3.88, 26.37], [1.01, 3.16, 25.84], [1.75, 4.14, 24.77], [-0.52, 1.57, 43.01], [4.46, 4.98, 42.33], [-3.5, 4.98, 41.82], [3.49, 4.97, 40.97], [-2.31, 4.97, 40.18], [1.3, 1.57, 39.46], [-1.18, 1.56, 38.48], [0.42, 1.57, 38.04], [-4.09, 4.98, 37.43], [-2.57, 6.66, 36.75], [-2.32, 4.96, 36.16], [-0.72, 1.62, 35.73], [-3.18, 4.92, 34.71], [0.41, 1.56, 34.04], [3.99, 5.01, 33.36], [-3.21, 6.61, 32.34], [-1.61, 6.68, 31.91], [-1.36, 1.57, 31.32], [-4.59, 4.96, 30.64], [0.36, 1.55, 30.02], [-2.77, 6.67, 29.69], [-0.48, 1.54, 28.57], [-1.6, 3.35, 27.81], [-2.74, 5.14, 27.17], [-0.43, 9.61, 26.28], [-3.73, 5.04, 25.8], [0.73, 1.51, 24.99], [-0.52, 8.39, 43.01], [-0.29, 6.68, 42.33], [1.25, 6.68, 41.82], [-1.26, 6.68, 40.97], [2.44, 6.68, 40.18], [1.3, 8.39, 39.46], [-1.18, 8.38, 38.48], [0.42, 8.39, 38.04], [0.66, 6.68, 37.43], [-2.57, 3.26, 36.75], [2.43, 6.66, 36.16], [-0.72, 8.44, 35.73], [1.57, 6.63, 34.71], [0.41, 8.38, 34.04], [-0.76, 6.72, 33.36], [1.54, 8.31, 32.34], [-1.61, 3.27, 31.91], [-1.36, 8.39, 31.32], [0.16, 6.66, 30.64], [0.42, 8.36, 30.03], [-2.74, 3.24, 29.52], [-0.48, 8.28, 28.63], [3.1, 4.81, 27.8], [2.7, 6.88, 26.39], [0.79, 6.62, 24.72], [2.35, 7.15, 24.77], [-2.96, 3.88, 24.77]], "largest_force_eV_per_A": 0.045}, "notes_on_the_results": {"warnings": ["The joined cell has rearranged, moving an atom of O in MgV₂O₆ by 2.0 Å, and another search could end elsewhere.", "The crystals have begun to react or mix, and the values include that. These atoms have lost at least half of their shortest bonds to their own crystal, and are bonded to the other: 1 O of MgV₂O₆ (from V to Al)."]}, "run_times": ["structure search with the learned potential PET-MAD and D3 (181 atoms): 651 s on 16 vCPUs (AMD EPYC).", "r²SCAN+rVV10 potentials and edges of a bulk crystal in our DFT code, 2 runs (9 to 10 atoms): 6 to 8 s each on 16 vCPUs (AMD EPYC).", "HSE06 band edges of a bulk crystal in our DFT code, 2 runs (9 to 10 atoms): 11 to 20 s each on 16 vCPUs (Intel Xeon).", "r²SCAN+rVV10 relaxation of a slab in our DFT code, 3 runs (81 to 181 atoms): 39 to 315 s each on 16 vCPUs (AMD EPYC).", "r²SCAN+rVV10 single point of a slab in our DFT code, 3 runs (81 to 181 atoms): 43 to 201 s each on 16 vCPUs (AMD EPYC, Intel Xeon)."]}